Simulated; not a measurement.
{"series": "The slip by [1 0 0] on (0 0 1) in fluorite-type NiSi2, by biaxial strain", "what_changes": "the biaxial strain", "about": "These values are gathered from the members' own records, and the series may have further members that aren't given here. A pair of members is compared in the methods that have both. The methods disagree on it if two put it in opposite orders, each by more than any stated margin, and it's otherwise too close to tell if one is within that margin. Signs are counted likewise. A percentage is null where the mean size is within the margin. Agreement between methods doesn't show that they're right.", "quantities": [{"quantity": "the highest energy on the straight path, in mJ/m²", "methods_and_checks": [{"for": ["−2% of biaxial strain", "+2% of biaxial strain"], "about": "r²SCAN relaxed a member in the DFT code, with plane waves and PAW, and any other functional is a single point on that structure, scaled to its own volume but for HSE06 and TASK. The strain lies in the fault's plane, and the crystal is free along the normal. The energy of slip hasn't been checked against measurements. The effect of strain or of carriers hasn't been checked against measurements."}, {"for": ["none"], "about": "r²SCAN relaxed a member in the DFT code, with plane waves and PAW, and any other functional is a single point on that structure, scaled to its own volume but for HSE06 and TASK. The energy of slip hasn't been checked against measurements."}], "members": [{"member": "−2% of biaxial strain", "r2SCAN": 1770.0, "PBEsol": 1632.0, "RPBE": 1492.0, "LDA": 1681.0}, {"member": "none", "r2SCAN": 1725.0, "PBEsol": 1591.0, "RPBE": 1443.0, "LDA": 1628.0}, {"member": "+2% of biaxial strain", "r2SCAN": 1667.0, "PBEsol": 1505.0, "RPBE": 1368.0, "LDA": 1544.0}], "agreement": {"margin": 5.0, "all methods": {"on_each_member's_sign": {"agree": 3, "disagree": 0}, "on_each_pair's_order": {"agree": 3, "disagree": 0}}, "PBEsol against r2SCAN": {"on_each_member's_sign": {"agree": 3, "disagree": 0}, "on_each_pair's_order": {"agree": 3, "disagree": 0}, "mean_difference": -145.0, "mean_absolute_difference_as_percent_of_the_mean_size": 8.4, "mean_absolute_difference_in_changes_between_members_as_percent_of_their_mean_size": 27.2}, "RPBE against r2SCAN": {"on_each_member's_sign": {"agree": 3, "disagree": 0}, "on_each_pair's_order": {"agree": 3, "disagree": 0}, "mean_difference": -286.0, "mean_absolute_difference_as_percent_of_the_mean_size": 16.6, "mean_absolute_difference_in_changes_between_members_as_percent_of_their_mean_size": 20.4}, "LDA against r2SCAN": {"on_each_member's_sign": {"agree": 3, "disagree": 0}, "on_each_pair's_order": {"agree": 3, "disagree": 0}, "mean_difference": -103.0, "mean_absolute_difference_as_percent_of_the_mean_size": 6.0, "mean_absolute_difference_in_changes_between_members_as_percent_of_their_mean_size": 33.0}}}, {"quantity": "the highest energy on the path that relaxes sideways, in mJ/m²", "methods_and_checks": [{"for": ["−2% of biaxial strain", "+2% of biaxial strain"], "about": "r²SCAN relaxed a member in the DFT code, with plane waves and PAW, and any other functional is a single point on that structure, scaled to its own volume but for HSE06 and TASK. The strain lies in the fault's plane, and the crystal is free along the normal. The energy of slip hasn't been checked against measurements. The effect of strain or of carriers hasn't been checked against measurements."}, {"for": ["none"], "about": "r²SCAN relaxed a member in the DFT code, with plane waves and PAW, and any other functional is a single point on that structure, scaled to its own volume but for HSE06 and TASK. The energy of slip hasn't been checked against measurements."}], "members": [{"member": "−2% of biaxial strain", "r2SCAN": 1694.0, "PBEsol": 1577.0, "RPBE": 1424.0, "LDA": 1618.0}, {"member": "none", "r2SCAN": 1595.0, "PBEsol": 1440.0, "RPBE": 1305.0, "LDA": 1487.0}, {"member": "+2% of biaxial strain", "r2SCAN": 1497.0, "PBEsol": 1367.0, "RPBE": 1231.0, "LDA": 1395.0}], "agreement": {"margin": 5.0, "all methods": {"on_each_member's_sign": {"agree": 3, "disagree": 0}, "on_each_pair's_order": {"agree": 3, "disagree": 0}}, "PBEsol against r2SCAN": {"on_each_member's_sign": {"agree": 3, "disagree": 0}, "on_each_pair's_order": {"agree": 3, "disagree": 0}, "mean_difference": -134.0, "mean_absolute_difference_as_percent_of_the_mean_size": 8.4, "mean_absolute_difference_in_changes_between_members_as_percent_of_their_mean_size": 19.3}, "RPBE against r2SCAN": {"on_each_member's_sign": {"agree": 3, "disagree": 0}, "on_each_pair's_order": {"agree": 3, "disagree": 0}, "mean_difference": -275.0, "mean_absolute_difference_as_percent_of_the_mean_size": 17.3, "mean_absolute_difference_in_changes_between_members_as_percent_of_their_mean_size": 12.2}, "LDA against r2SCAN": {"on_each_member's_sign": {"agree": 3, "disagree": 0}, "on_each_pair's_order": {"agree": 3, "disagree": 0}, "mean_difference": -95.3, "mean_absolute_difference_as_percent_of_the_mean_size": 6.0, "mean_absolute_difference_in_changes_between_members_as_percent_of_their_mean_size": 16.2}}}]}